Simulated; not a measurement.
{"property": "local vibrational modes of a defect", "host": "wurtzite GaN", "formula": "GaN", "defect": "Al on a site of Ga paired with B on a site of Ga", "symbol": "Al_Ga–B_Ga", "charge": "+1", "space_group_of_the_host": "P6_3mc", "series": ["Local modes of B on a site of Ga paired with another defect, in wurtzite GaN", "Local modes of Al_Ga–B_Ga in wurtzite GaN, by charge", "Local modes of Al_Ga–B_Ga(+1) across hosts"], "method": "Every value is calculated by DFT, and not measured, in the plane-wave PAW program VASP 6.6.1, and is in the meta-GGA r²SCAN unless it's under another method's name. The cell has 72 sites, on the lattice of r²SCAN in our DFT code, with one mean-value k-point, a cutoff of 500 eV and the PAW files Al, B_GW, Ga_d_GW and N_GW_new. Its charge has a uniform background, and its forces no correction for that. Each run began with a rough one in PBEsol, from neutral atoms, whose mismatch in charge can set off a BRMIX warning there. The form and spin that it starts from were the lowest at this charge in HSE06, in a search of many sites, shapes and spins in our DFT code, on an earlier build, in which this charge is stable for some Fermi levels. That leaves out states whose carrier spreads into the host's bands. Such a search misses a lower form in about 4% of cases. r²SCAN relaxed that start, and moved each light atom (B#1 and Al#2) by ±0.02 Å along three axes. The other force constants began as the perfect supercell's in r²SCAN, with guessed springs for new bonds. Those that a local mode needs were then calculated, by further moves along it, until at least 95% of it lay along calculated moves. That analysis is by our own code. To compare methods, the screened hybrid HSE06 and the GGAs PBEsol and RPBE were each set to relax the defect in that cell, and to move it there along the highest of those modes, up to three (only the highest of a degenerate set), allowing for a small change in their shape. All keep that one lattice. Each method's own would change its values. There is no dispersion term, spin–orbit coupling, temperature or zero-point expansion of the lattice.", "lab_check": "For modes of heavier atoms, r²SCAN passed a check against 45 measured lines in semiconductors, with none in an oxide. It found no mode for one. Its harmonic values of the rest were 2.0% off on average and 9% at worst, and its changes between defects in one host were 8% off, with the right sign in 269 of the 270 that were over 3%. HSE06 was about 2% off, and PBEsol and RPBE 3 to 4% too low. Over both H and heavier atoms, 45 isotope shifts were 4.6% off. Most of the measured lines were read in abstracts, reviews and tables, and no mode in a gap of the host's bands was among them.", "known_error": "In 95 defects in oxides, nitrides and other crystals with wide gaps, a cell of about twice this size changed local modes by 0.5% on average and 2.6% at most, but for one that relaxed otherwise. A 2×2×2 k-mesh changed those of about 120 defects by 0.2% on average and 3% at most. Harder PAW files at 950 eV changed 115 defects' modes by 0.5% on average and 7% at most. Moving every atom changed three defects' by at most 0.2%. A mode near a band's edge can count as local in one cell and not in another, and one can be missed if it's weakly localised, above all in a gap, or if it lies mostly on a displaced neighbour. Under 1,000 cm⁻¹ HSE06's values, which come from its forces, are now and then rough. ", "definitions": "A local mode here lies outside the perfect crystal's phonon bands (over 1% above their top, or in a gap and 2.5% clear of them), and has at least 30% of its kinetic energy on the light atoms and their neighbours. The defect's other atoms may have modes of their own, which are given apart, and only where they were calculated and lie over 2% above the bands. The point group is that of the atoms within about 3 Å of the defect, to 0.05 Å. Modes that it makes degenerate are given as one, at their mean, since the cell's shape and its k-points can split them, and can lower the point group too. Wavenumbers are harmonic unless they're called anharmonic, and are for each element's commonest isotope. Whether a mode shows in infrared absorption or Raman scattering isn't calculated. A light atom's force constants and own wavenumbers are with every other atom held, along its three principal axes, and aren't lines of a spectrum. Its quartiles are those of the wavenumbers among which its kinetic energy along that axis is shared once all atoms move. Inside the host's bands these are rough, since they rest mostly on the perfect crystal's force constants, and are no sharp lines. A small v is a vacancy.", "notes": ["In the search this charge was stable over less than 0.15 eV of Fermi levels in HSE06 and not stable in r²SCAN, so it may not occur in equilibrium.", "It may have further local modes, whose calculation didn't settle.", "PBEsol has no values, as by our test it relaxed to another structure, or put the unpaired electrons elsewhere.", "RPBE has no values, as by our test it relaxed to another structure, or put the unpaired electrons elsewhere."], "structure_in_r²SCAN": {"shape": "One B lies 0.48 Å from a 4-fold site of Ga, with 3 N at 1.53 to 1.54 Å. One Al lies on a 4-fold site of Ga, with 4 N at 1.87 to 1.89 Å. Those two atoms are 3.62 Å apart.", "point_group": "Cs", "atoms_Å": {"B#1": "0.000 0.000 0.000", "Al#2": "-1.639 0.940 3.091", "N#3": "1.318 0.765 -0.121", "N#4": "-1.323 0.760 -0.120", "N#5": "0.000 -1.531 -0.122", "N#6": "-3.139 0.021 2.443", "N#7": "-1.604 2.702 2.449", "N#8": "-0.044 0.019 2.707", "N#9": "-1.607 0.921 4.985", "Ga#10": "-0.017 3.665 3.076", "Ga#11": "-3.178 -1.834 3.077"}, "largest_force_left_eV/Å": 0.005}, "electrons_in_r²SCAN": {"net_spin_μB": 1, "moments_in_the_atoms'_spheres_μB": {"N#8": 0.54}, "least_gap_within_one_spin_at_the_k_point_eV": 0.92, "energies_of_other_net_spins_above_it_unrelaxed_eV": {"3 μB": 3.55}}, "top_of_the_host's_phonon_bands_in_r²SCAN": "742 cm⁻¹, from the force constants of a perfect cell of 156 sites. Those lack the long-range field of the longest longitudinal optical waves, which may lie higher, or in a gap. Without that field a gap among the optical bands can also close, and a mode in it then isn't listed.", "local_modes": [{"r²SCAN_wavenumber_cm⁻¹": 922, "degeneracy": 1, "lies": "24% above the host's phonon bands", "shares_of_its_kinetic_energy": {"B#1": 0.67, "N#3": 0.14, "N#4": 0.12, "N#5": 0.02}, "moves_for_a_longest_of_1": {"B#1": "-1.00 -0.09 0.00", "N#3": "0.39 0.14 0.01", "N#4": "0.36 -0.10 -0.01", "N#5": "0.16 0.03 0.00", "N#6": "-0.02 -0.01 0.04", "N#7": "0.01 0.03 0.04"}, "changes_of_bonds_with_those_moves": {"B#1–N#3": 1.31, "B#1–N#4": -1.17, "B#1–N#5": -0.12}, "direction_of_B#1's_move": "90° from the c axis", "isotopes_in_r²SCAN": [{"change": "¹⁰B in place of ¹¹B at B#1", "wavenumber_cm⁻¹": 953, "shift_cm⁻¹": 30.5}], "by_method_cm⁻¹": {"r²SCAN": 922, "HSE06": 945}, "methods'_range_as_%_of_their_mean": 2.5}, {"r²SCAN_wavenumber_cm⁻¹": 908, "degeneracy": 1, "lies": "22% above the host's phonon bands", "shares_of_its_kinetic_energy": {"B#1": 0.66, "N#5": 0.14, "N#4": 0.08, "N#3": 0.06}, "moves_for_a_longest_of_1": {"B#1": "-0.09 1.00 0.00", "N#3": "-0.11 -0.24 0.00", "N#4": "0.17 -0.25 -0.01", "N#5": "0.01 -0.41 0.02"}, "changes_of_bonds_with_those_moves": {"B#1–N#3": -0.63, "B#1–N#4": -0.84, "B#1–N#5": 1.4}, "direction_of_B#1's_move": "90° from the c axis", "isotopes_in_r²SCAN": [{"change": "¹⁰B in place of ¹¹B at B#1", "wavenumber_cm⁻¹": 937, "shift_cm⁻¹": 29.8}], "by_method_cm⁻¹": {"r²SCAN": 908, "HSE06": 932}, "methods'_range_as_%_of_their_mean": 2.6}, {"r²SCAN_wavenumber_cm⁻¹": 803, "degeneracy": 1, "lies": "8% above the host's phonon bands", "motion": "It's mostly a motion of other atoms, with under a tenth of its kinetic energy on B#1 and Al#2.", "shares_of_its_kinetic_energy": {"N#5": 0.32, "N#4": 0.31, "N#3": 0.3}, "moves_for_a_longest_of_1": {"B#1": "0.01 0.06 -0.04", "N#3": "0.86 0.47 0.05", "N#4": "-0.87 0.46 0.07", "N#5": "0.01 -1.00 0.07"}, "changes_of_bonds_with_those_moves": {"B#1–N#3": 0.92, "B#1–N#4": 0.95, "B#1–N#5": 1.05}, "by_method_cm⁻¹": {"r²SCAN": 803, "HSE06": 813}, "methods'_range_as_%_of_their_mean": 1.3}, {"r²SCAN_wavenumber_cm⁻¹": 483, "degeneracy": 1, "lies": "in the gap between the host's phonon bands, from 342 to 538 cm⁻¹", "motion": "It's mostly a motion of other atoms, with under a tenth of its kinetic energy on B#1 and Al#2.", "shares_of_its_kinetic_energy": {"N#4": 0.55, "N#3": 0.22, "N#5": 0.08}, "moves_for_a_longest_of_1": {"B#1": "0.12 -0.05 -0.02", "N#3": "0.08 -0.07 0.62", "N#4": "0.04 -0.02 -1.00", "N#5": "0.15 -0.01 0.35", "N#6": "0.06 0.04 -0.11", "N#7": "0.01 -0.07 -0.10", "N#9": "0.02 -0.01 -0.08"}, "changes_of_bonds_with_those_moves": {"B#1–N#4": 0.16}, "isotopes_in_r²SCAN": [{"change": "¹⁵N in place of ¹⁴N at N#4", "wavenumber_cm⁻¹": 474, "shift_cm⁻¹": -8.9}]}, {"r²SCAN_wavenumber_cm⁻¹": 421, "degeneracy": 1, "lies": "in the gap between the host's phonon bands, from 342 to 538 cm⁻¹", "shares_of_its_kinetic_energy": {"N#8": 0.34, "Al#2": 0.22, "N#3": 0.07, "N#5": 0.06, "B#1": 0.05, "N#4": 0.04}, "moves_for_a_longest_of_1": {"B#1": "0.23 -0.07 -0.34", "Al#2": "-0.34 0.19 0.43", "N#3": "0.23 -0.03 -0.38", "N#4": "0.20 -0.07 -0.28", "N#5": "0.19 -0.09 -0.35", "N#6": "-0.08 0.03 0.05", "N#7": "-0.08 0.05 0.05", "N#8": "-0.26 0.16 -0.95", "N#9": "0.01 -0.01 0.18"}, "changes_of_bonds_with_those_moves": {"Al#2–N#8": 0.37, "Al#2–N#9": -0.24}, "direction_of_Al#2's_move": "42° from the c axis", "isotopes_in_r²SCAN": [{"change": "¹⁰B in place of ¹¹B at B#1", "wavenumber_cm⁻¹": 421, "shift_cm⁻¹": 0.2}, {"change": "¹⁵N in place of ¹⁴N at N#8", "wavenumber_cm⁻¹": 416, "shift_cm⁻¹": -4.9}]}, {"r²SCAN_wavenumber_cm⁻¹": 418, "degeneracy": 1, "lies": "in the gap between the host's phonon bands, from 342 to 538 cm⁻¹", "shares_of_its_kinetic_energy": {"B#1": 0.27, "N#3": 0.13, "N#4": 0.13, "N#5": 0.13, "N#8": 0.06, "Al#2": 0.05}, "moves_for_a_longest_of_1": {"B#1": "0.15 -0.13 0.98", "Al#2": "-0.04 0.04 0.28", "N#3": "0.13 -0.10 0.61", "N#4": "0.14 -0.12 0.60", "N#5": "0.11 -0.13 0.60", "N#6": "-0.05 0.03 0.12", "N#7": "-0.04 0.04 0.11", "N#8": "-0.06 0.03 -0.41", "N#9": "0.05 -0.02 0.22"}, "changes_of_bonds_with_those_moves": {"Al#2–N#8": 0.13}, "direction_of_B#1's_move": "11° from the c axis", "isotopes_in_r²SCAN": [{"change": "¹⁰B in place of ¹¹B at B#1", "wavenumber_cm⁻¹": 424, "shift_cm⁻¹": 6.0}]}, {"r²SCAN_wavenumber_cm⁻¹": 413, "degeneracy": 1, "lies": "in the gap between the host's phonon bands, from 342 to 538 cm⁻¹", "shares_of_its_kinetic_energy": {"N#4": 0.2, "N#3": 0.2, "B#1": 0.18, "N#5": 0.14, "N#8": 0.06, "Al#2": 0.03}, "moves_for_a_longest_of_1": {"B#1": "-0.99 -0.04 0.11", "Al#2": "-0.15 0.13 0.15", "N#3": "-0.92 -0.11 0.19", "N#4": "-0.94 0.06 -0.17", "N#5": "-0.80 -0.05 0.03", "N#6": "-0.04 0.04 0.07", "N#7": "-0.03 0.05 0.01", "N#8": "-0.12 0.08 -0.48"}, "changes_of_bonds_with_those_moves": {"Al#2–N#8": 0.18, "Al#2–N#9": -0.11}, "isotopes_in_r²SCAN": [{"change": "¹⁰B in place of ¹¹B at B#1", "wavenumber_cm⁻¹": 416, "shift_cm⁻¹": 3.1}]}, {"r²SCAN_wavenumber_cm⁻¹": 409, "degeneracy": 1, "lies": "in the gap between the host's phonon bands, from 342 to 538 cm⁻¹", "shares_of_its_kinetic_energy": {"N#5": 0.24, "B#1": 0.19, "N#3": 0.19, "N#4": 0.17}, "moves_for_a_longest_of_1": {"B#1": "0.02 0.99 0.16", "Al#2": "-0.09 -0.01 0.06", "N#3": "0.08 0.87 0.00", "N#4": "-0.07 0.84 -0.01", "N#5": "0.05 0.96 0.26", "N#6": "-0.04 -0.02 -0.03", "N#7": "-0.03 0.00 0.07", "N#8": "-0.05 0.02 -0.22"}, "isotopes_in_r²SCAN": [{"change": "¹⁰B in place of ¹¹B at B#1", "wavenumber_cm⁻¹": 412, "shift_cm⁻¹": 3.5}]}, {"r²SCAN_wavenumber_cm⁻¹": 395, "degeneracy": 1, "lies": "in the gap between the host's phonon bands, from 342 to 538 cm⁻¹", "shares_of_its_kinetic_energy": {"Al#2": 0.47, "Ga#11": 0.08, "N#7": 0.08, "N#6": 0.07, "Ga#10": 0.07}, "moves_for_a_longest_of_1": {"Al#2": "-0.49 -0.87 0.02", "N#4": "-0.05 -0.07 0.01", "N#6": "-0.40 -0.35 -0.12", "N#7": "-0.09 -0.53 0.13", "N#8": "-0.06 -0.11 -0.01", "N#9": "-0.07 -0.12 0.01", "Ga#10": "0.15 0.20 0.03", "Ga#11": "0.08 0.24 -0.03"}, "changes_of_bonds_with_those_moves": {"Al#2–N#6": -0.27, "Al#2–N#7": 0.29}, "direction_of_Al#2's_move": "89° from the c axis"}, {"r²SCAN_wavenumber_cm⁻¹": 383, "degeneracy": 1, "lies": "in the gap between the host's phonon bands, from 342 to 538 cm⁻¹", "shares_of_its_kinetic_energy": {"Al#2": 0.43, "N#8": 0.04, "N#9": 0.04, "N#6": 0.04, "N#7": 0.03, "N#4": 0.02}, "moves_for_a_longest_of_1": {"B#1": "0.07 -0.06 0.26", "Al#2": "-0.69 0.36 -0.63", "N#3": "0.04 -0.04 0.11", "N#4": "0.07 -0.04 0.29", "N#5": "0.04 -0.03 0.15", "N#6": "-0.35 -0.08 -0.18", "N#7": "-0.13 0.30 -0.17", "N#8": "-0.38 0.22 0.05", "N#9": "-0.08 0.04 -0.41", "Ga#11": "0.01 0.05 -0.02"}, "changes_of_bonds_with_those_moves": {"Al#2–N#6": -0.22, "Al#2–N#7": -0.2, "Al#2–N#8": 0.2, "Al#2–N#9": 0.23}, "direction_of_Al#2's_move": "51° from the c axis"}], "light_atoms_in_r²SCAN": [{"atom": "B#1", "neighbours_Å": {"N#3": 1.528, "N#4": 1.53, "N#5": 1.536}, "principal_axes": [{"axis": "-1.00 -0.07 0.00", "force_constant_eV/Å²": 25.8, "own_wavenumber_cm⁻¹": 799, "quartiles_cm⁻¹": [480, 920, 920]}, {"axis": "-0.07 1.00 0.00", "force_constant_eV/Å²": 25.0, "own_wavenumber_cm⁻¹": 786, "quartiles_cm⁻¹": [420, 910, 910]}, {"axis": "0.00 0.00 1.00", "force_constant_eV/Å²": 14.8, "own_wavenumber_cm⁻¹": 605, "quartiles_cm⁻¹": [420, 660, 720]}]}, {"atom": "Al#2", "neighbours_Å": {"N#6": 1.875, "N#7": 1.876, "N#8": 1.881, "N#9": 1.894}, "principal_axes": [{"axis": "0.85 -0.36 0.39", "force_constant_eV/Å²": 23.4, "own_wavenumber_cm⁻¹": 486, "quartiles_cm⁻¹": [330, 380, 660]}, {"axis": "-0.41 -0.91 0.03", "force_constant_eV/Å²": 23.1, "own_wavenumber_cm⁻¹": 483, "quartiles_cm⁻¹": [400, 400, 630]}, {"axis": "-0.35 0.19 0.92", "force_constant_eV/Å²": 18.5, "own_wavenumber_cm⁻¹": 431, "quartiles_cm⁻¹": [270, 380, 420]}]}], "bonds_by_method_Å": {"mean from B#1 to N#3, N#4 and N#5": {"r²SCAN": 1.532, "HSE06": 1.53}, "mean from Al#2 to N#6, N#7, N#8 and N#9": {"r²SCAN": 1.881, "HSE06": 1.884}}, "host_crystal": {"primitive_cell_Å": ["3.1839 0.0000 0.0000", "-1.5920 2.7574 0.0000", "0.0000 0.0000 5.1846"], "supercell_matrices": {"72 sites": [[-2, 1, 1], [2, -1, 1], [3, 3, 1]]}}, "run_times": ["r²SCAN relaxation, force constants and local modes, in VASP, in the small cell (72 atoms): 11,553 s on 16 vCPUs (AMD EPYC).", "HSE06 relaxation and displacements, in VASP, in the small cell (72 atoms): 5,254 s on 32 vCPUs (AMD EPYC).", "PBEsol relaxation and displacements, in VASP, in the small cell (72 atoms): 2,622 s on 16 vCPUs (AMD EPYC).", "RPBE relaxation and displacements, in VASP, in the small cell (72 atoms): 1,989 s on 16 vCPUs (Intel Xeon).", "r²SCAN single point at another spin, in VASP, in the small cell (72 atoms): 156 s on 16 vCPUs (AMD EPYC)."]}